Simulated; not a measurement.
{"material": "Fm-3m CaF₂(111) on Fm-3m RbCl(100)", "family": "junctions of semiconductors and insulators", "design": {"substrate": "RbCl", "film": "CaF2", "fit": 1}, "method": "One abrupt interface between two stoichiometric slabs in vacuum, at 0 K, with the film strained to the substrate. Indices are on the axes of each space group's standard setting. Each crystal was relaxed beforehand in r²SCAN+rVV10 in VASP. The learned potential PET-MAD ranked its faces and endings, and with D3 chose the arrangement, and but for magnetic metals and some other magnets set the film's thinning and inner displacements and each slab's far face, which DFT holds as they are. r²SCAN+rVV10 in our DFT code (PAW, 480 eV, dipole correction) relaxed up to 6 Å on each side of the interface, and the same atoms of each slab alone, for up to three pairs of endings. The values are those of the pair with the highest work of separation less the cost of its two cuts, which is the potential's less what the bare slabs gain in DFT. Band edges are those of the unstrained bulk crystals in HSE06, plus any spin–orbit shift from r²SCAN in VASP, lined up by the atoms' potentials in each slab's middle, and followed to the interface along any field there.", "check_against_measurements": {"summary": "The valence offsets were compared with published measurements on 103 pairs, whatever face was measured, and the conduction offsets on 40, many of them derived from measured gaps. They were 0.91 and 0.93 eV off (root mean square). Half of the valence offsets were within 0.38 eV, but 19 missed by over 1 eV, and the worst by 3.9 eV. Sorted afterwards, those with a face that is said to be made neutral by a partly filled plane, or with a warning of a field, did no better than predicting no change, and those with a gap of over 6 eV were about 1.2 eV off. The work and the dipole are unchecked. About a fifth of the library was added after this comparison: most of its magnets, ordered alloys and semimetals, every crystal of over 24 atoms, and those with Pr, Nd or a noble gas.", "properties": {"valence offset": {"bar": "missed, with a mean error in a change of 0.92 eV, against a bar of 0.35 and 1.76 for predicting no change", "least_change_taken_as_resolved": "0.95 eV"}, "conduction offset": {"bar": "missed, with a mean error in a change of 0.70 eV, against a bar of 0.35 and 1.42 for predicting no change", "least_change_taken_as_resolved": "0.95 eV"}}}, "known_limit": "Our DFT code often warns that a k-mesh, which is shifted off Γ, lacks the crystal's symmetry. For 107 bulk crystals with that warning, the HSE06 gaps were within 0.1 eV of VASP's. Its effect on the slabs is untested.", "warnings": ["Nothing tests how far the two crystals would react in time, or whether this interface could be grown. Other faces, endings or oxygen contents can give very different values."], "substrate": {"formula": "RbCl", "space_group": "Fm-3m", "lattice_lengths_A": [6.553, 6.553, 6.553], "face": "(100)", "cells_in_the_ending": 1, "outer_planes_before_relaxing": "RbCl, RbCl at 3.3 Å", "on_the_relaxed_bare_face": "each element's outermost atom lies at a depth of 0.0 Å for Cl and 0.0 Å for Rb", "hse06_gap_eV": 6.29, "r2scan_rvv10_gap_without_spin_orbit_coupling_eV": 5.52, "spin_orbit_coupling_included": true, "bare_ionisation_energy_eV": 6.95, "bare_electron_affinity_eV": 0.65}, "film": {"formula": "CaF2", "space_group": "Fm-3m", "lattice_lengths_A": [5.427, 5.427, 5.427], "face": "(111)", "cells_in_the_ending": 1, "outer_planes_before_relaxing": "F, Ca at 0.8 Å, F at 1.6 Å", "on_the_relaxed_bare_face": "each element's outermost atom lies at a depth of 0.0 Å for F and 0.8 Å for Ca", "note": "The lattice lengths are the unstrained crystal's, and the bare levels the strained film's.", "hse06_gap_eV": 9.49, "r2scan_rvv10_gap_without_spin_orbit_coupling_eV": 7.94, "spin_orbit_coupling_included": false, "bare_ionisation_energy_eV": 9.68, "bare_electron_affinity_eV": 0.18}, "fit": "5 cells of CaF₂(111) on 3 of RbCl(100), with [1-21] along [001], in 64.4 Å² and 126 atoms; the film is strained by +2.5% and −1.4% in the plane and −0.4% along its normal", "values": {"valence_offset_eV": -2.08, "conduction_offset_eV": 1.12, "work_of_separation_J_per_m2": 0.25, "shortest_distance_across_A": 2.91, "interface_dipole_eV": 0.65, "alignment": "straddling (type I), with the lower conduction edge in RbCl and the higher valence edge in RbCl"}, "standard_errors": {}, "definitions": {"valence_offset_eV": "The film's valence edge less the substrate's.", "conduction_offset_eV": "The film's conduction edge less the substrate's.", "work_of_separation_J_per_m2": "The energy to part the interface into two relaxed slabs, with the film still strained.", "shortest_distance_across_A": "The shortest distance between an atom of the substrate and one of the film.", "interface_dipole_eV": "How far joining raises the film's levels against the substrate's, from where a common vacuum level puts them."}, "search": ["the learned potential PET-MAD, with D3's dispersion, relaxed 32 placings, and has a work of separation of 0.35 J/m² for this one", "RbCl ends, before relaxing and in one cell of its face, in RbCl, RbCl at 3.3 Å", "CaF₂ ends, before relaxing and in one cell of its face, in F, Ca at 0.8 Å, F at 1.6 Å"], "other_endings": [], "bonding": "shortest distance across 2.91 Å (F–Rb, the film's atom first); contacts within 1.17 times their covalent radii and 0.7 Å of both atoms' shortest: F–Rb 4.7 per nm² at 2.91–3.12 Å, Ca–Cl 3.1 per nm² at 3.15–3.16 Å, Ca–Rb 1.6 per nm² at 3.50 Å", "structure": {"cell_A": [[4.634, 4.634, 0.0], [-9.268, 4.634, 0.0], [0.0, 0.0, 50.4]], "symbols": "Rb Cl Rb Cl Rb Cl Rb Cl Rb Cl Rb Cl Rb Cl Rb Cl Rb Cl Rb Cl Rb Cl Rb Cl Rb Cl Rb Cl Rb Cl Rb Cl Rb Cl Rb Cl F Ca F F Ca F F Ca F F Ca F F Ca F F Ca F F Ca F F Ca F F Ca F F Ca F F Ca F F Ca F F Ca F F Ca F F Ca F F Ca F F Ca F F Ca F F Ca F F Ca F F Ca F F Ca F F Ca F F Ca F F Ca F F Ca F F Ca F F Ca F F Ca F F Ca F", "substrate_atoms": 36, "positions_from_the_learned_potential_A": [[-2.32, 6.95, 7.14], [-4.64, 4.64, 7.14], [-4.63, 4.64, 10.4], [-2.31, 6.96, 10.39], [-2.32, 6.95, 13.69], [-4.63, 4.63, 13.69], [-4.63, 4.63, 16.96], [-2.32, 6.95, 16.96], [-2.34, 6.96, 20.31], [-4.67, 4.65, 20.21], [-4.68, 4.61, 23.53], [-2.4, 7.02, 23.57], [2.31, 2.32, 7.14], [-0.0, 0.0, 7.14], [-9.26, 4.64, 10.4], [2.32, 2.32, 10.39], [2.32, 2.32, 13.69], [0.0, 0.0, 13.69], [0.0, 0.0, 16.96], [2.32, 2.32, 16.96], [2.29, 2.32, 20.31], [4.62, 4.63, 20.21], [4.55, 4.65, 23.53], [-6.94, 6.92, 23.58], [-2.32, 2.32, 7.14], [-0.0, 4.64, 7.14], [0.01, 4.64, 10.4], [-2.31, 2.32, 10.39], [-2.32, 2.32, 13.69], [-0.0, 4.63, 13.69], [-0.0, 4.63, 16.96], [-2.32, 2.32, 16.96], [-2.36, 2.3, 20.23], [-0.04, 4.62, 20.22], [-0.1, 4.6, 23.55], [-2.42, 2.28, 23.37], [0.08, 4.79, 43.26], [-0.54, 6.95, 42.45], [-3.02, 1.7, 41.67], [-0.52, 6.98, 40.13], [-3.0, 1.72, 39.35], [0.09, 4.8, 38.57], [-2.97, 1.75, 37.0], [0.11, 4.83, 36.22], [-0.51, 6.99, 35.45], [0.12, 4.84, 33.88], [-0.5, 6.99, 33.1], [-2.98, 1.73, 32.33], [-0.49, 7.03, 30.74], [-2.94, 1.77, 30.04], [0.14, 4.85, 29.25], [-2.87, 1.84, 27.72], [0.2, 4.92, 27.0], [-0.33, 7.0, 26.05], [-2.7, 7.57, 43.26], [-7.95, 5.1, 42.45], [-5.8, 4.48, 41.67], [-7.93, 5.12, 40.13], [-5.78, 4.5, 39.35], [-2.69, 7.58, 38.57], [-5.75, 4.53, 37.0], [-2.67, 7.61, 36.22], [-7.93, 5.13, 35.45], [-2.66, 7.62, 33.88], [-7.92, 5.14, 33.1], [-5.76, 4.51, 32.33], [-7.89, 5.15, 30.74], [-5.76, 4.54, 29.95], [-2.68, 7.62, 29.14], [-5.76, 4.52, 27.56], [-2.64, 7.59, 26.75], [-8.0, 5.12, 26.01], [-3.63, 3.86, 43.26], [-4.25, 6.03, 42.45], [-2.09, 5.4, 41.67], [-4.22, 6.05, 40.13], [-2.07, 5.43, 39.35], [-3.62, 3.88, 38.57], [-2.04, 5.46, 37.0], [-3.59, 3.9, 36.22], [-4.22, 6.06, 35.45], [-3.58, 3.91, 33.88], [-4.21, 6.07, 33.1], [-2.06, 5.44, 32.33], [-4.2, 6.09, 30.74], [-2.04, 5.49, 30.0], [-3.59, 3.94, 29.21], [-1.99, 5.52, 27.65], [-3.51, 3.93, 26.93], [-4.22, 5.98, 26.01], [-0.85, 1.08, 43.26], [-1.46, 3.25, 42.45], [0.69, 2.62, 41.67], [-1.44, 3.27, 40.13], [0.71, 2.65, 39.35], [-0.84, 1.1, 38.57], [0.74, 2.68, 37.0], [-0.81, 1.12, 36.22], [-1.44, 3.28, 35.45], [-0.8, 1.13, 33.88], [-1.43, 3.29, 33.1], [0.72, 2.66, 32.33], [-1.4, 3.31, 30.74], [0.78, 2.67, 30.0], [-0.77, 1.12, 29.2], [0.81, 2.72, 27.64], [-0.79, 1.2, 26.93], [-1.29, 3.42, 26.1], [-6.41, 6.64, 43.26], [2.24, 4.17, 42.45], [-4.87, 8.18, 41.67], [2.26, 4.2, 40.13], [-4.85, 8.21, 39.35], [-6.4, 6.66, 38.57], [-4.82, 8.24, 37.0], [-6.37, 6.69, 36.22], [2.27, 4.21, 35.45], [-6.36, 6.69, 33.88], [2.28, 4.21, 33.1], [-4.84, 8.22, 32.33], [2.32, 4.23, 30.74], [-4.81, 8.22, 29.95], [-6.36, 6.67, 29.14], [-4.82, 8.22, 27.56], [-6.39, 6.7, 26.75], [2.28, 4.38, 26.05]], "relaxed_positions_A": [[-2.32, 6.95, 7.14], [-4.64, 4.64, 7.14], [-4.63, 4.64, 10.4], [-2.31, 6.96, 10.39], [-2.32, 6.95, 13.69], [-4.63, 4.63, 13.69], [-4.63, 4.63, 16.96], [-2.32, 6.95, 16.96], [-2.33, 6.96, 20.27], [-4.65, 4.66, 20.23], [-4.64, 4.64, 23.47], [-2.39, 7.05, 23.61], [2.31, 2.32, 7.14], [-0.0, 0.0, 7.14], [-9.26, 4.64, 10.4], [2.32, 2.32, 10.39], [2.32, 2.32, 13.69], [0.0, 0.0, 13.69], [0.0, 0.0, 16.96], [2.32, 2.32, 16.96], [2.3, 2.33, 20.27], [4.63, 4.64, 20.23], [4.59, 4.68, 23.47], [-6.9, 6.93, 23.61], [-2.32, 2.32, 7.14], [-0.0, 4.64, 7.14], [0.01, 4.64, 10.4], [-2.31, 2.32, 10.39], [-2.32, 2.32, 13.69], [0.0, 4.63, 13.69], [0.0, 4.63, 16.96], [-2.32, 2.32, 16.96], [-2.36, 2.3, 20.19], [-0.04, 4.62, 20.26], [-0.08, 4.6, 23.52], [-2.41, 2.27, 23.38], [0.08, 4.78, 43.23], [-0.54, 6.95, 42.42], [-3.02, 1.69, 41.64], [-0.52, 6.97, 40.1], [-3.0, 1.72, 39.32], [0.09, 4.8, 38.54], [-2.97, 1.74, 36.97], [0.11, 4.83, 36.19], [-0.51, 6.98, 35.42], [0.12, 4.83, 33.85], [-0.5, 6.99, 33.07], [-2.98, 1.73, 32.3], [-0.49, 7.02, 30.73], [-2.95, 1.77, 30.01], [0.14, 4.85, 29.24], [-2.88, 1.83, 27.72], [0.2, 4.91, 26.99], [-0.35, 6.99, 26.09], [-2.7, 7.56, 43.23], [-7.95, 5.09, 42.42], [-5.8, 4.47, 41.64], [-7.93, 5.12, 40.1], [-5.78, 4.5, 39.32], [-2.69, 7.58, 38.54], [-5.75, 4.53, 36.97], [-2.67, 7.61, 36.19], [-7.93, 5.13, 35.42], [-2.66, 7.61, 33.85], [-7.92, 5.14, 33.07], [-5.77, 4.51, 32.3], [-7.89, 5.15, 30.73], [-5.77, 4.54, 29.92], [-2.67, 7.62, 29.14], [-5.76, 4.52, 27.57], [-2.64, 7.59, 26.71], [-8.0, 5.12, 26.03], [-3.63, 3.86, 43.23], [-4.25, 6.02, 42.42], [-2.09, 5.4, 41.64], [-4.22, 6.04, 40.1], [-2.07, 5.42, 39.32], [-3.62, 3.87, 38.54], [-2.04, 5.45, 36.97], [-3.59, 3.9, 36.19], [-4.22, 6.05, 35.42], [-3.58, 3.91, 33.85], [-4.21, 6.06, 33.07], [-2.06, 5.44, 32.3], [-4.2, 6.09, 30.73], [-2.05, 5.49, 29.97], [-3.59, 3.94, 29.2], [-2.0, 5.52, 27.65], [-3.52, 3.92, 26.91], [-4.22, 5.98, 26.03], [-0.85, 1.08, 43.23], [-1.47, 3.24, 42.42], [0.69, 2.62, 41.64], [-1.44, 3.26, 40.1], [0.71, 2.64, 39.32], [-0.84, 1.09, 38.54], [0.74, 2.67, 36.97], [-0.81, 1.12, 36.19], [-1.44, 3.27, 35.42], [-0.8, 1.13, 33.85], [-1.43, 3.28, 33.07], [0.72, 2.66, 32.3], [-1.4, 3.31, 30.74], [0.78, 2.66, 29.97], [-0.78, 1.12, 29.2], [0.8, 2.71, 27.65], [-0.79, 1.19, 26.91], [-1.3, 3.42, 26.13], [-6.41, 6.64, 43.23], [2.24, 4.17, 42.42], [-4.87, 8.18, 41.64], [2.26, 4.19, 40.1], [-4.85, 8.2, 39.32], [-6.4, 6.65, 38.54], [-4.82, 8.23, 36.97], [-6.37, 6.68, 36.19], [2.27, 4.2, 35.42], [-6.36, 6.69, 33.85], [2.28, 4.21, 33.07], [-4.84, 8.22, 32.3], [2.31, 4.22, 30.73], [-4.81, 8.22, 29.92], [-6.36, 6.67, 29.14], [-4.82, 8.22, 27.57], [-6.39, 6.71, 26.71], [2.28, 4.36, 26.09]], "largest_force_eV_per_A": 0.044}, "run_times": ["structure search with the learned potential PET-MAD and D3 (126 atoms): 165 s on 16 vCPUs (AMD EPYC).", "r²SCAN+rVV10 potentials and edges of a bulk crystal in our DFT code, 2 runs (2 to 3 atoms): 4 to 9 s each on 16 vCPUs (AMD EPYC, Intel Xeon).", "HSE06 band edges of a bulk crystal in our DFT code, 2 runs (2 to 3 atoms): 5 s each on 16 vCPUs (AMD EPYC, Intel Xeon).", "r²SCAN+rVV10 relaxation of a slab in our DFT code, 3 runs (36 to 126 atoms): 39 to 746 s each on 16 vCPUs (Intel Xeon).", "r²SCAN+rVV10 single point of a slab in our DFT code, 3 runs (36 to 126 atoms): 22 to 113 s each on 16 vCPUs (Intel Xeon)."]}